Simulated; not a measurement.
{"formula": "Sr6ZnTc2O12", "space_group": "C2/m", "property": "magnetic ground state among collinear orders", "method": {"name": "r²SCAN", "program": "dft", "known_error": "On insulators without a U in our tests, it told rightly whether a magnet has a net moment or is an antiferromagnet in 124 of 135, missed measured ordered moments by 0.4 μB on average, and gave an order to 9 of 22 that really have none. Its competing phases and elements may have used any of our builds. Put on one zero, their energies agreed within 0.13 meV per atom in nine of ten, but about one magnetic run in fifty ended in another state."}, "notes": ["The moments are spins alone, and a site's is that within a sphere whose radius is about 0.4 of its atom's shortest bond. That holds only a third to three quarters of a 4d or 5d ion's spin.", "A label such as O1 counts that element's sites, in the structure's order."], "caution": "Some of these results are doubtful; see the notes after them.", "values": {"magnetic_order": "antiferromagnetic", "kind_of_order_is_decided_in_this_method": true, "net_moment_μB_per_formula_unit": 0.0, "site_moments_μB": {"Tc": [0.92, -0.92], "O1": [0.09, -0.09, 0.0], "O3": [0.07, -0.07], "O4": [0.08, -0.08], "O5": [0.1, -0.1, 0.03, -0.03]}, "list_of_orders": [{"order": "spins opposed in half of the Tc–Tc pairs at 3.92 Å, 2/3 at 5.55 Å, all at 6.91 Å and half at 6.93 Å", "energy_meV_per_magnetic_atom": -48}, {"order": "spins opposed in half of the Tc–Tc pairs at 3.92 Å, 2/3 at 5.55 Å, none at 6.91 Å and half at 6.93 Å", "energy_meV_per_magnetic_atom": -47}, {"order": "the ground state's order (spins opposed in half of the Tc–Tc pairs at 3.92 Å, all at 5.55 Å, 2/3 at 6.91 Å and half at 6.93 Å)", "energy_meV_per_magnetic_atom": -46}, {"order": "spins opposed in half of the Tc–Tc pairs at 3.92 Å, all at 5.55 Å, 1/3 at 6.91 Å and half at 6.93 Å", "energy_meV_per_magnetic_atom": -46}, {"order": "parallel spins", "energy_meV_per_magnetic_atom": 0}, {"order": "spins opposed in all of the Tc–Tc pairs at 3.92 Å, 1/3 at 5.55 Å, 1/3 at 6.91 Å and all at 6.93 Å", "energy_meV_per_magnetic_atom": 57}]}, "structure": {"cell": {"a": 16.614, "b": 5.532, "c": 6.925, "beta": 113.55}, "sites": [["Sr", "4i", 0.1109, 0, 0.7069], ["Sr", "4i", 0.2071, 0, 0.2951], ["Sr", "4i", 0.4514, 0, 0.7116], ["Zn", "2a", 0, 0, 0], ["Tc", "4i", 0.3325, 0, 0.0013], ["O", "4e", 0.25, 0.25, 0], ["O", "4i", 0.0561, 0, 0.3322], ["O", "4i", 0.2798, 0, 0.6822], ["O", "4i", 0.3855, 0, 0.3175], ["O", "8j", 0.0877, 0.2596, 0.0007]], "relaxed_in": "r²SCAN", "starting_structure": "a guess, made by putting other elements into another crystal's structure, and relaxing or resizing it with learned potentials"}, "ground_state": {"method": "r²SCAN", "program": "dft", "energy_above_hull_meV_per_atom": 0}, "notes_on_the_results": {"notes": ["By their coarse meshes of k-points, the list's energies can be several meV off.", "Spins are opposed in half of the Tc–Tc pairs at 3.89 Å and in all at 5.53 Å. The spins form (1 1 −1) layers 1.5 to 2.9 Å apart, two up and two down. The pairs that O bridges at over 140° are Tc–O–Tc at 3.89 Å (180°), half opposed.", "This is the lowest state found from 13 collinear starts. The list's distances and energies, per Tc, are from rougher runs with fewer k-points, on the structure to which parallel spins first relaxed. With the two compared states relaxed and with the full k-points, this state lies 62 meV per Tc below parallel spins. The order that is lowest in the list has no final run to set against this one, so the pattern of the opposed spins is in doubt. The list leaves out further states, from 0.0 up. In the list, the states at 0 and +57 are metals.", "Parallel spins gain 19.3 meV per Tc by a distortion that changes the crystal's symmetry, to which an opposed order led, and the comparison allows for that.", "In its magnetic order, a distortion strains the crystal by up to 1.0% and shifts atoms by up to 0.02 Å, which is averaged out in the structure that is given. Before that averaging, Tc has 6 O at 1.86 to 2.03 Å.", "Without a U, the gap in r²SCAN of a compound with moments on an open d shell can be several times too narrow."]}}